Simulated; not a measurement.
{"series": "The clean faces of HfSi in Pnma (62)", "what_changes": "the face and its ending", "about": "These values are gathered from the members' own records, and the series may have further members that aren't given here. A pair of members is compared in the methods that have both. The methods disagree on it if two put it in opposite orders, each by more than any stated margin, and it's otherwise too close to tell if one is within that margin. Signs are counted likewise. A percentage is null where the mean size is within the margin. Agreement between methods doesn't show that they're right.", "quantities": [{"quantity": "the surface energy, in J/m²", "methods_and_checks": ["Plane-wave PAW DFT, with no Hubbard U or spin–orbit coupling. rev-vdW-DF2 made the structures, and the other functionals are single points on those. Each energy had a search for lower electronic states, and is extrapolated to no smearing. optB88-vdW is close kin to rev-vdW-DF2, so their agreement shows little, and RPBE has no dispersion, which leaves layered and molecular crystals strained or unbound. Each slab is at least 12 Å thick, with the same ending on both sides and its middle held, and was shaken and relaxed in the face's smallest cell, so no larger reconstruction was searched. optB88-vdW and RPBE have spin on a slab only where rev-vdW-DF2 found a moment. Only up to nine faces with the smallest cells were tried, and none whose two sides can't be alike. Surface energies are at the middle of the range of chemical potentials, whose limits are where the film lies beside its neighbours among the solids that were calculated, by each functional's static energies. The indices are those of a cell with sides of 6.878, 3.778 and 5.234 Å. These surface energies and work functions haven't been checked against measurements."], "members": [{"member": "(210), ending 4, whose outer planes as cut, with their depths in Å, are Si2 0.0; Hf2 0.2; Hf2 0.7; Si2 0.8", "rev-vdW-DF2": 1.74, "r²SCAN+rVV10": 1.85, "optB88-vdW": 1.62, "RPBE": 1.34}, {"member": "(111), ending 3, whose outer planes as cut, with their depths in Å, are Si 0.0; Si 0.4; Hf 1.0; Si 1.2", "rev-vdW-DF2": 1.96, "r²SCAN+rVV10": 2.09, "optB88-vdW": 1.82, "RPBE": 1.58}, {"member": "(101), ending 4, whose outer planes as cut, with their depths in Å, are Hf 0.0; Si 0.1; Si 0.4; Si 1.2", "rev-vdW-DF2": 1.98, "r²SCAN+rVV10": 2.14, "optB88-vdW": 1.85, "RPBE": 1.59}, {"member": "(110), ending 4, whose outer planes as cut, with their depths in Å, are Hf 0.0; Si 0.4; Si 0.7; Hf 1.2", "rev-vdW-DF2": 2.01, "r²SCAN+rVV10": 2.14, "optB88-vdW": 1.88, "RPBE": 1.62}, {"member": "(111), ending 4, whose outer planes as cut, with their depths in Å, are Si 0.0; Hf 0.7; Si 0.8; Hf 1.1", "rev-vdW-DF2": 2.03, "r²SCAN+rVV10": 2.16, "optB88-vdW": 1.91, "RPBE": 1.64}, {"member": "(110), ending 1, whose outer planes as cut, with their depths in Å, are Si 0.0; Si 0.3; Hf 0.7; Hf 1.2", "rev-vdW-DF2": 2.05, "r²SCAN+rVV10": 2.19, "optB88-vdW": 1.89, "RPBE": 1.65}, {"member": "(110), ending 2, whose outer planes as cut, with their depths in Å, are Si 0.0; Hf 0.4; Hf 0.9; Si 1.4", "rev-vdW-DF2": 2.05, "r²SCAN+rVV10": 2.17, "optB88-vdW": 1.91, "RPBE": 1.64}, {"member": "(010), whose outer planes as cut, with their depths in Å, are Hf2Si2 0.0; Hf2Si2 1.9; Hf2Si2 3.8; Hf2Si2 5.7", "rev-vdW-DF2": 2.06, "r²SCAN+rVV10": 2.2, "optB88-vdW": 1.95, "RPBE": 1.69}, {"member": "(001), ending 2, whose outer planes as cut, with their depths in Å, are Hf 0.0; Si 0.1; Si 1.2; Hf 1.3", "rev-vdW-DF2": 2.08, "r²SCAN+rVV10": 2.24, "optB88-vdW": 1.94, "RPBE": 1.71}, {"member": "(011), ending 4, whose outer planes as cut, with their depths in Å, are Si2 0.0; Hf2 0.8; Hf2 1.6; Si2 2.4", "rev-vdW-DF2": 2.15, "r²SCAN+rVV10": 2.29, "optB88-vdW": 2.03, "RPBE": 1.76}, {"member": "(101), ending 5, whose outer planes as cut, with their depths in Å, are Si 0.0; Si 0.8; HfSi 1.2; Hf 2.3", "rev-vdW-DF2": 2.18, "r²SCAN+rVV10": 2.37, "optB88-vdW": 2.01, "RPBE": 1.79}, {"member": "(011), ending 3, whose outer planes as cut, with their depths in Å, are Si2 0.0; Si2 0.7; Hf2 1.5; Hf2 2.2", "rev-vdW-DF2": 2.18, "r²SCAN+rVV10": 2.36, "optB88-vdW": 2.02, "RPBE": 1.83}, {"member": "(100), ending 3, whose outer planes as cut, with their depths in Å, are Si 0.0; Si 0.6; Hf 1.5; Hf 2.5", "rev-vdW-DF2": 2.2, "r²SCAN+rVV10": 2.39, "optB88-vdW": 2.04, "RPBE": 1.83}, {"member": "(210), ending 3, whose outer planes as cut, with their depths in Å, are Si2 0.0; Si2 1.7; Hf2 1.9; Hf2 2.4", "rev-vdW-DF2": 2.32, "r²SCAN+rVV10": 2.51, "optB88-vdW": 2.16, "RPBE": 1.95}, {"member": "(201), ending 5, whose outer planes as cut, with their depths in Å, are Si 0.0; Si 0.3; HfSi 0.9; Hf 1.5", "rev-vdW-DF2": 2.33, "r²SCAN+rVV10": 2.52, "optB88-vdW": 2.2, "RPBE": 1.93}, {"member": "(011), ending 2, whose outer planes as cut, with their depths in Å, are Hf2 0.0; Si2 0.8; Si2 1.5; Hf2 2.3", "rev-vdW-DF2": 2.36, "r²SCAN+rVV10": 2.53, "optB88-vdW": 2.24, "RPBE": 1.98}, {"member": "(111), ending 5, whose outer planes as cut, with their depths in Å, are Hf 0.0; Si 0.1; Hf 0.4; Hf 0.7", "rev-vdW-DF2": 2.36, "r²SCAN+rVV10": 2.52, "optB88-vdW": 2.25, "RPBE": 1.96}, {"member": "(111), ending 6, whose outer planes as cut, with their depths in Å, are Si 0.0; Hf 0.3; Hf 0.6; Si 0.9", "rev-vdW-DF2": 2.36, "r²SCAN+rVV10": 2.52, "optB88-vdW": 2.23, "RPBE": 1.96}, {"member": "(111), ending 1, whose outer planes as cut, with their depths in Å, are Si 0.0; Hf 0.1; Si 0.8; Si 1.2", "rev-vdW-DF2": 2.37, "r²SCAN+rVV10": 2.53, "optB88-vdW": 2.22, "RPBE": 1.99}, {"member": "(101), ending 6, whose outer planes as cut, with their depths in Å, are Si 0.0; HfSi 0.4; Hf 1.5; Hf 1.9", "rev-vdW-DF2": 2.39, "r²SCAN+rVV10": 2.6, "optB88-vdW": 2.22, "RPBE": 2.01}, {"member": "(111), ending 2, whose outer planes as cut, with their depths in Å, are Hf 0.0; Si 0.7; Si 1.0; Hf 1.7", "rev-vdW-DF2": 2.39, "r²SCAN+rVV10": 2.56, "optB88-vdW": 2.26, "RPBE": 2.01}, {"member": "(111), ending 8, whose outer planes as cut, with their depths in Å, are Hf 0.0; Si 0.3; Hf 0.4; Si 1.1", "rev-vdW-DF2": 2.44, "r²SCAN+rVV10": 2.61, "optB88-vdW": 2.3, "RPBE": 2.06}, {"member": "(201), ending 6, whose outer planes as cut, with their depths in Å, are Si 0.0; HfSi 0.6; Hf 1.2; Hf 1.4", "rev-vdW-DF2": 2.45, "r²SCAN+rVV10": 2.65, "optB88-vdW": 2.32, "RPBE": 2.05}, {"member": "(110), ending 3, whose outer planes as cut, with their depths in Å, are Hf 0.0; Hf 0.5; Si 0.9; Si 1.2", "rev-vdW-DF2": 2.51, "r²SCAN+rVV10": 2.7, "optB88-vdW": 2.39, "RPBE": 2.12}, {"member": "(201), ending 3, whose outer planes as cut, with their depths in Å, are Hf 0.0; HfSi 0.6; Si 1.2; Si 1.5", "rev-vdW-DF2": 2.52, "r²SCAN+rVV10": 2.71, "optB88-vdW": 2.37, "RPBE": 2.11}, {"member": "(001), ending 1, whose outer planes as cut, with their depths in Å, are Si 0.0; Hf 0.1; Hf 1.4; Si 1.5", "rev-vdW-DF2": 2.54, "r²SCAN+rVV10": 2.71, "optB88-vdW": 2.42, "RPBE": 2.13}, {"member": "(101), ending 3, whose outer planes as cut, with their depths in Å, are Hf 0.0; HfSi 1.1; Si 1.5; Si 2.3", "rev-vdW-DF2": 2.59, "r²SCAN+rVV10": 2.79, "optB88-vdW": 2.45, "RPBE": 2.22}, {"member": "(100), ending 2, whose outer planes as cut, with their depths in Å, are Hf 0.0; Si 0.9; Si 1.5; Hf 2.4", "rev-vdW-DF2": 2.65, "r²SCAN+rVV10": 2.85, "optB88-vdW": 2.53, "RPBE": 2.29}, {"member": "(100), ending 4, whose outer planes as cut, with their depths in Å, are Si 0.0; Hf 0.9; Hf 1.9; Si 2.8", "rev-vdW-DF2": 2.66, "r²SCAN+rVV10": 2.9, "optB88-vdW": 2.5, "RPBE": 2.27}, {"member": "(210), ending 2, whose outer planes as cut, with their depths in Å, are Hf2 0.0; Si2 0.2; Si2 1.9; Hf2 2.0", "rev-vdW-DF2": 2.7, "r²SCAN+rVV10": 2.92, "optB88-vdW": 2.55, "RPBE": 2.29}, {"member": "(201), ending 4, whose outer planes as cut, with their depths in Å, are HfSi 0.0; Si 0.6; Si 0.9; HfSi 1.6", "rev-vdW-DF2": 2.71, "r²SCAN+rVV10": 2.96, "optB88-vdW": 2.54, "RPBE": 2.36}, {"member": "(201), ending 2, whose outer planes as cut, with their depths in Å, are Hf 0.0; Hf 0.1; HfSi 0.7; Si 1.4", "rev-vdW-DF2": 2.73, "r²SCAN+rVV10": 2.94, "optB88-vdW": 2.6, "RPBE": 2.33}, {"member": "(111), ending 7, whose outer planes as cut, with their depths in Å, are Hf 0.0; Hf 0.3; Si 0.6; Hf 0.7", "rev-vdW-DF2": 2.74, "r²SCAN+rVV10": 2.93, "optB88-vdW": 2.61, "RPBE": 2.35}, {"member": "(101), ending 1, whose outer planes as cut, with their depths in Å, are Si 0.0; Hf 0.1; Hf 1.1; Hf 1.5", "rev-vdW-DF2": 2.75, "r²SCAN+rVV10": 2.93, "optB88-vdW": 2.62, "RPBE": 2.33}, {"member": "(201), ending 1, whose outer planes as cut, with their depths in Å, are HfSi 0.0; Hf 0.6; Hf 0.7; HfSi 1.3", "rev-vdW-DF2": 2.75, "r²SCAN+rVV10": 2.96, "optB88-vdW": 2.65, "RPBE": 2.35}, {"member": "(101), ending 2, whose outer planes as cut, with their depths in Å, are Hf 0.0; Hf 0.4; HfSi 1.5; Si 1.9", "rev-vdW-DF2": 2.94, "r²SCAN+rVV10": 3.13, "optB88-vdW": 2.84, "RPBE": 2.54}, {"member": "(011), ending 1, whose outer planes as cut, with their depths in Å, are Hf2 0.0; Hf2 0.8; Si2 1.6; Si2 2.2", "rev-vdW-DF2": 2.96, "r²SCAN+rVV10": 3.21, "optB88-vdW": 2.85, "RPBE": 2.58}, {"member": "(210), ending 1, whose outer planes as cut, with their depths in Å, are Hf2 0.0; Hf2 0.5; Si2 0.7; Si2 2.4", "rev-vdW-DF2": 3.01, "r²SCAN+rVV10": 3.27, "optB88-vdW": 2.89, "RPBE": 2.62}, {"member": "(100), ending 1, whose outer planes as cut, with their depths in Å, are Hf 0.0; Hf 1.0; Si 1.9; Si 2.5", "rev-vdW-DF2": 3.26, "r²SCAN+rVV10": 3.52, "optB88-vdW": 3.17, "RPBE": 2.84}], "agreement": {"margin": 0.03, "all methods": {"on_each_member's_sign": {"agree": 39, "disagree": 0}, "on_each_pair's_order": {"agree": 666, "disagree": 1, "too_close_to_tell": 74}}, "r²SCAN+rVV10 against rev-vdW-DF2": {"on_each_member's_sign": {"agree": 39, "disagree": 0}, "on_each_pair's_order": {"agree": 673, "disagree": 0, "too_close_to_tell": 68}, "mean_difference": 0.182, "mean_absolute_difference_as_percent_of_the_mean_size": 7.5, "mean_absolute_difference_in_changes_between_members_as_percent_of_their_mean_size": 11.2}, "optB88-vdW against rev-vdW-DF2": {"on_each_member's_sign": {"agree": 39, "disagree": 0}, "on_each_pair's_order": {"agree": 680, "disagree": 0, "too_close_to_tell": 61}, "mean_difference": -0.134, "mean_absolute_difference_as_percent_of_the_mean_size": 5.5, "mean_absolute_difference_in_changes_between_members_as_percent_of_their_mean_size": 6.0}, "RPBE against rev-vdW-DF2": {"on_each_member's_sign": {"agree": 39, "disagree": 0}, "on_each_pair's_order": {"agree": 680, "disagree": 0, "too_close_to_tell": 61}, "mean_difference": -0.389, "mean_absolute_difference_as_percent_of_the_mean_size": 16.0, "mean_absolute_difference_in_changes_between_members_as_percent_of_their_mean_size": 5.0}}}]}